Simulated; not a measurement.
{"formula": "RaGe7P12", "space_group": "R-3", "property": "orbital make-up of the electronic states", "method": {"name": "r²SCAN, with Löwdin's projections of the states", "program": "our DFT code", "known_error": "In our tests on 61 crystals, our DFT code and VASP agreed within 0.05 eV on a centre and 1 point on a share nine times in ten, but another choice of orbitals often changes a share by 10 to 60% of itself, and typically moves a centre by 0.1 eV, or by 0.3 for an early metal's d and 0.7 for a metal's p."}, "notes": ["Our DFT code projects the states on free atoms' orbitals, made orthogonal by Löwdin's method, and our own script averages over energy, so counts and shares are approximate.", "A shell's centre is the mean energy of the middle 80% of its filled states, over all its element's atoms, and its marks are the means around their 10% and 90% points. Its count includes its share of the bonds, so a formally empty shell has one too.", "Energies are from the valence-band top, and states are counted down to −17 eV. A shell may have gaps between its marks, so its centre is a mean and needn't be a level. Weight in a distant band can pull a mark far out, and the centre too.", "The shares of the highest filled and the lowest empty state are means over any states that are degenerate with them. Those within 0.3 eV can differ, since a flatter band nearby can outweigh that state.", "The rest of the states lies in shells that aren't named, such as most elements' outer s, or in no orbital, as between the atoms. Most metals' empty p shells aren't projected on, so their neighbours' counts and shares take in part of that weight.", "The empty d shell of Ra is projected on for the shares, and not for the counts.", "The d shell of Ra is wide enough to take in part of the neighbours' states, so its weight in the filled states can be too high.", "The values leave out spin–orbit coupling.", "The remaining notes are on the crystal's structure and ground state.", "Nearly all the compounds of Ra from which the hull is built are copies of like elements' compounds, so a missing competing phase is likelier than usual.", "The gap in r²SCAN is typically 20 to 30% too narrow, by our tests."], "values": {"filled_shells": {"Ge 4s": {"electrons_per_atom": 1.3, "centre_eV": -9.35, "lower_mark_eV": -13.5, "upper_mark_eV": -4.4}, "Ge 4p": {"electrons_per_atom": 2.5, "centre_eV": -4.73, "lower_mark_eV": null, "upper_mark_eV": -1.4}, "P 3p": {"electrons_per_atom": 3.6, "centre_eV": -3.44, "lower_mark_eV": -8.7, "upper_mark_eV": -0.9}}, "shares_within_0.3_eV_of_the_valence_band_top_percent": {"P 3p": 78, "Ge 4p": 12, "Ra 6d": 2, "Ge 4s": 1, "the rest": 7}, "shares_within_0.3_eV_of_the_conduction_band_bottom_percent": {"P 3p": 49, "Ge 4s": 25, "Ge 4p": 9, "Ra 6d": 3, "the rest": 14}, "shares_of_the_highest_filled_state_percent": {"P 3p": 84, "Ge 4p": 9, "the rest": 7}, "shares_of_the_lowest_empty_state_percent": {"P 3p": 47, "Ge 4s": 27, "Ge 4p": 8, "Ra 6d": 4, "the rest": 14}}, "structure": {"cell": {"a": 12.755, "c": 9.414}, "sites": [["Ra", "3a", 0, 0, 0], ["Ge", "3b", 0, 0, 0.5], ["Ge", "18f", 0.0293, 0.4281, 0.046], ["P", "18f", 0.0043, 0.5701, 0.7077], ["P", "18f", 0.0672, 0.8942, 0.6794]], "relaxed_in": "r²SCAN", "starting_structure": "a guess, made by putting other elements into another crystal's structure, with its cell estimated from like compounds, by learned potentials and a fit to DFT's volumes"}, "ground_state": {"method": "r²SCAN", "program": "our DFT code", "energy_above_hull_meV_per_atom": 0, "magnetic_order": "none"}, "notes_on_the_results": {"notes": ["Part of Ge 4p lies far down, among the s bands, which pull its lower mark down to −11.4 eV, so that isn't given as a value."]}, "run_times": {"this_property": ["Our DFT code, r²SCAN single point with density of states, 2 runs (20 atoms, 4×4×4 k-mesh, 8×8×8 k-mesh for the density of states): 52 to 53 s each on 16 vCPUs (Intel Xeon).", "Of these, the runs added for the analysis of the shells (methods run: r²SCAN) used 14 vCPU-minutes.", "Of these, the runs added for the analysis of the band edges (methods run: r²SCAN) used 14 vCPU-minutes.", "A calculation may also rest on runs that weren't added for it."]}}